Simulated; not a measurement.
{"material": "P6₃/mmc WSe₂(0001) on R-3m SrCN₂(01-12)", "family": "junctions of semiconductors and insulators", "design": {"substrate": "SrCN2", "film": "WSe2", "fit": 1}, "method": "One abrupt interface between two stoichiometric slabs in vacuum, at 0 K, with the film strained to the substrate. Indices are on the axes of each space group's standard setting. Each crystal was relaxed beforehand in r²SCAN+rVV10 in VASP. The learned potential PET-MAD ranked its faces and endings, and with D3 chose the arrangement, and but for magnetic metals and some other magnets set the film's thinning and inner displacements and each slab's far face, which DFT holds as they are. r²SCAN+rVV10 in our DFT code (PAW, 480 eV, dipole correction) relaxed up to 6 Å on each side of the interface, and the same atoms of each slab alone, for up to three pairs of endings. The values are those of the pair with the highest work of separation less the cost of its two cuts, which is the potential's less what the bare slabs gain in DFT. Band edges are those of the unstrained bulk crystals in HSE06, plus any spin–orbit shift from r²SCAN in VASP, lined up by the atoms' potentials in each slab's middle, and followed to the interface along any field there.", "check_against_measurements": {"summary": "The valence offsets were compared with published measurements on 103 pairs, whatever face was measured, and the conduction offsets on 40, many of them derived from measured gaps. They were 0.91 and 0.93 eV off (root mean square). Half of the valence offsets were within 0.38 eV, but 19 missed by over 1 eV, and the worst by 3.9 eV. Sorted afterwards, those with a face that is said to be made neutral by a partly filled plane, or with a warning of a field, did no better than predicting no change, and those with a gap of over 6 eV were about 1.2 eV off. The work and the dipole are unchecked. About a fifth of the library was added after this comparison: most of its magnets, ordered alloys and semimetals, every crystal of over 24 atoms, and those with Pr, Nd or a noble gas.", "properties": {"valence offset": {"bar": "missed, with a mean error in a change of 0.92 eV, against a bar of 0.35 and 1.76 for predicting no change", "least_change_taken_as_resolved": "0.95 eV"}, "conduction offset": {"bar": "missed, with a mean error in a change of 0.70 eV, against a bar of 0.35 and 1.42 for predicting no change", "least_change_taken_as_resolved": "0.95 eV"}}}, "known_limit": "Our DFT code often warns that a k-mesh, which is shifted off Γ, lacks the crystal's symmetry. For 107 bulk crystals with that warning, the HSE06 gaps were within 0.1 eV of VASP's. Its effect on the slabs is untested.", "warnings": ["Nothing tests how far the two crystals would react in time, or whether this interface could be grown. Other faces, endings or oxygen contents can give very different values."], "substrate": {"formula": "SrCN2", "space_group": "R-3m", "lattice_lengths_A": [3.952, 3.952, 15.122], "face": "(01-12)", "cells_in_the_ending": 1, "outer_planes_before_relaxing": "N, SrC at 0.5 Å, N at 1.0 Å", "on_the_relaxed_bare_face": "each element's outermost atom lies at a depth of 0.0 Å for N, 0.4 Å for C and 0.4 Å for Sr", "hse06_gap_eV": 4.41, "r2scan_rvv10_gap_without_spin_orbit_coupling_eV": 3.46, "spin_orbit_coupling_included": true, "bare_ionisation_energy_eV": 5.08, "bare_electron_affinity_eV": 0.68}, "film": {"formula": "WSe2", "space_group": "P6_3/mmc", "lattice_lengths_A": [3.299, 3.299, 13.083], "face": "(0001)", "cells_in_the_ending": 1, "outer_planes_before_relaxing": "Se, W at 1.7 Å", "on_the_relaxed_bare_face": "each element's outermost atom lies at a depth of 0.0 Å for Se and 1.7 Å for W", "note": "The lattice lengths are the unstrained crystal's, and the bare levels the strained film's.", "hse06_gap_eV": 1.42, "r2scan_rvv10_gap_without_spin_orbit_coupling_eV": 1.12, "spin_orbit_coupling_included": true, "bare_ionisation_energy_eV": 5.03, "bare_electron_affinity_eV": 3.62}, "fit": "12 cells of WSe₂(0001) on 5 of SrCN₂(01-12), with [1-210] along [4-3-11], in 109.3 Å² and 264 atoms; the film is strained by −0.7% and −2.6% in the plane and +1.2% along its normal", "values": {"valence_offset_eV": 0.26, "conduction_offset_eV": -2.73, "work_of_separation_J_per_m2": 0.33, "shortest_distance_across_A": 3.2, "interface_dipole_eV": 0.21, "alignment": "straddling (type I), with the lower conduction edge in WSe₂ and the higher valence edge in WSe₂"}, "standard_errors": {}, "definitions": {"valence_offset_eV": "The film's valence edge less the substrate's.", "conduction_offset_eV": "The film's conduction edge less the substrate's.", "work_of_separation_J_per_m2": "The energy to part the interface into two relaxed slabs, with the film still strained.", "shortest_distance_across_A": "The shortest distance between an atom of the substrate and one of the film.", "interface_dipole_eV": "How far joining raises the film's levels against the substrate's, from where a common vacuum level puts them."}, "search": ["the learned potential PET-MAD, with D3's dispersion, relaxed 32 placings, and has a work of separation of 0.36 J/m² for this one", "SrCN₂ ends, before relaxing and in one cell of its face, in N, SrC at 0.5 Å, N at 1.0 Å", "WSe₂ ends, before relaxing and in one cell of its face, in Se, W at 1.7 Å"], "other_endings": [], "bonding": "shortest distance across 3.20 Å (Se–N, the film's atom first); contacts within 1.17 times their covalent radii and 0.7 Å of both atoms' shortest: Se–Sr 4.6 per nm² at 3.39–3.68 Å", "structure": {"cell_A": [[-7.904, 5.533, 0.0], [-3.952, -11.066, 0.0], [0.0, 0.0, 56.0]], "symbols": "N Sr C N N Sr C N N Sr C N N Sr C N N Sr C N N Sr C N N Sr C N N Sr C N N Sr C N N Sr C N N Sr C N N Sr C N N Sr C N N Sr C N N Sr C N N Sr C N N Sr C N N Sr C N N Sr C N N Sr C N N Sr C N N Sr C N N Sr C N N Sr C N N Sr C N N Sr C N N Sr C N N Sr C N N Sr C N N Sr C N Se W Se Se W Se Se W Se Se W Se Se W Se Se W Se Se W Se Se W Se Se W Se Se W Se Se W Se Se W Se Se W Se Se W Se Se W Se Se W Se Se W Se Se W Se Se W Se Se W Se Se W Se Se W Se Se W Se Se W Se Se W Se Se W Se Se W Se Se W Se Se W Se Se W Se Se W Se Se W Se Se W Se Se W Se Se W Se Se W Se Se W Se Se W Se Se W Se Se W Se Se W Se Se W Se Se W Se Se W Se Se W Se Se W Se Se W Se Se W Se", "substrate_atoms": 120, "positions_from_the_learned_potential_A": [[-3.95, -3.23, 6.77], [-5.93, -1.69, 7.16], [-7.9, -4.4, 7.12], [-7.9, -5.58, 7.5], [-5.93, -1.78, 9.73], [-7.9, -0.14, 10.16], [-5.93, -2.91, 10.2], [-5.93, -4.04, 10.68], [-3.95, -0.35, 12.8], [-5.93, -4.23, 13.31], [-7.9, -1.47, 13.31], [-7.9, -2.59, 13.81], [-5.93, -4.47, 15.92], [-7.9, -2.82, 16.42], [-5.93, -0.06, 16.42], [-5.93, -1.18, 16.93], [-3.95, -3.03, 19.04], [-5.92, -1.39, 19.58], [-7.9, -4.16, 19.48], [-7.89, -5.3, 19.93], [-5.91, -1.44, 22.22], [-7.9, -5.38, 22.51], [-5.94, -2.63, 22.54], [-5.96, -3.81, 22.84], [-3.95, 2.3, 6.77], [-5.93, 3.84, 7.16], [-7.9, 1.14, 7.12], [-7.9, -0.04, 7.5], [-5.93, 3.76, 9.73], [-7.9, 5.4, 10.16], [-5.93, 2.62, 10.2], [-5.93, 1.5, 10.68], [-7.9, -5.88, 12.8], [-5.93, 1.3, 13.31], [-7.9, 4.07, 13.31], [-7.9, 2.94, 13.81], [-5.93, 1.07, 15.92], [-7.9, 2.71, 16.42], [-9.88, -5.59, 16.42], [-9.88, -6.71, 16.93], [-3.95, 2.5, 19.04], [-5.93, 4.14, 19.55], [-7.9, 1.37, 19.53], [-7.9, 0.25, 20.02], [-5.91, 4.07, 22.18], [-7.9, 0.15, 22.63], [-5.92, 2.89, 22.54], [-5.91, 1.72, 22.87], [-7.9, 2.3, 6.77], [-1.97, -1.69, 7.16], [-3.95, -4.4, 7.12], [-3.95, -5.58, 7.5], [-1.98, -1.78, 9.73], [-3.95, -0.14, 10.16], [-1.98, -2.91, 10.2], [-1.98, -4.04, 10.68], [-7.9, 5.19, 12.8], [-1.98, -4.23, 13.31], [-3.95, -1.47, 13.31], [-3.95, -2.59, 13.81], [-1.98, -4.47, 15.92], [-3.95, -2.82, 16.42], [-1.98, -0.06, 16.42], [-1.98, -1.18, 16.93], [-7.91, 2.5, 19.04], [-1.97, -1.39, 19.58], [-3.95, -4.15, 19.53], [-3.95, -5.28, 20.02], [-1.96, -1.46, 22.23], [-3.96, -5.37, 22.63], [-1.97, -2.65, 22.56], [-1.97, -3.83, 22.86], [-3.95, -8.76, 6.77], [-5.93, -7.22, 7.16], [-3.95, 1.14, 7.12], [-3.95, -0.04, 7.5], [-5.93, -7.31, 9.73], [-7.9, -5.67, 10.16], [-5.93, -8.44, 10.2], [-5.93, -9.57, 10.68], [-3.95, -5.88, 12.8], [-1.98, 1.3, 13.31], [-7.9, -7.0, 13.31], [-7.9, -8.12, 13.81], [-1.98, 1.07, 15.92], [-3.95, 2.71, 16.42], [-5.93, -5.59, 16.42], [-5.93, -6.71, 16.93], [-3.94, -8.57, 19.04], [-5.91, -6.94, 19.56], [-3.95, 1.37, 19.53], [-3.95, 0.25, 20.01], [-5.92, -6.97, 22.18], [-3.93, 0.17, 22.61], [-5.91, -8.16, 22.5], [-5.9, -9.34, 22.8], [-7.9, -3.23, 6.77], [-9.88, -1.69, 7.16], [-3.95, -9.93, 7.12], [-7.9, 5.49, 7.5], [-9.88, -1.78, 9.73], [-3.95, -5.67, 10.16], [-9.88, -2.91, 10.2], [-9.88, -4.04, 10.68], [-7.9, -0.35, 12.8], [-9.88, -4.23, 13.31], [-3.95, -7.0, 13.31], [-3.95, -8.12, 13.81], [-9.88, -4.47, 15.92], [-3.95, -8.36, 16.42], [-9.88, -0.06, 16.42], [-9.88, -1.18, 16.93], [-7.9, -3.01, 19.04], [-9.88, -1.38, 19.57], [-3.94, -9.7, 19.53], [-3.95, -10.83, 20.01], [-9.88, -1.44, 22.21], [-3.93, -10.92, 22.62], [-9.87, -2.64, 22.48], [-9.85, -3.83, 22.73], [-2.63, -1.01, 49.23], [-1.53, 0.52, 47.55], [-2.63, -1.01, 45.87], [-1.54, 0.53, 42.55], [-2.64, -1.0, 40.86], [-1.54, 0.53, 39.18], [-2.64, -1.0, 35.93], [-1.54, 0.53, 34.25], [-2.64, -1.0, 32.56], [-1.56, 0.53, 29.25], [-2.65, -1.01, 27.57], [-1.56, 0.52, 25.89], [-6.25, -8.85, 49.23], [-5.16, -7.32, 47.55], [-6.25, -8.85, 45.87], [-5.16, -7.3, 42.55], [-6.26, -8.83, 40.86], [-5.16, -7.3, 39.18], [-6.26, -8.84, 35.93], [-5.16, -7.31, 34.25], [-6.26, -8.84, 32.56], [-5.19, -7.31, 29.24], [-6.28, -8.84, 27.56], [-5.18, -7.32, 25.87], [-5.92, -5.62, 49.23], [-4.83, -4.09, 47.55], [-5.92, -5.62, 45.87], [-4.83, -4.08, 42.55], [-5.93, -5.61, 40.86], [-4.83, -4.08, 39.18], [-5.93, -5.61, 35.93], [-4.83, -4.08, 34.25], [-5.93, -5.61, 32.56], [-4.86, -4.08, 29.24], [-5.94, -5.62, 27.55], [-4.83, -4.09, 25.88], [-5.59, -2.39, 49.23], [-4.5, -0.86, 47.55], [-5.59, -2.39, 45.87], [-4.5, -0.85, 42.55], [-5.6, -2.38, 40.86], [-4.5, -0.85, 39.18], [-5.6, -2.38, 35.93], [-4.5, -0.85, 34.25], [-5.6, -2.38, 32.56], [-4.53, -0.86, 29.24], [-5.62, -2.39, 27.55], [-4.51, -0.86, 25.88], [-5.26, 0.83, 49.23], [-4.17, 2.36, 47.55], [-5.27, 0.83, 45.87], [-4.17, 2.38, 42.55], [-5.27, 0.85, 40.86], [-4.17, 2.38, 39.18], [-5.27, 0.84, 35.93], [-4.17, 2.37, 34.25], [-5.27, 0.84, 32.56], [-4.19, 2.37, 29.23], [-5.29, 0.85, 27.55], [-4.18, 2.37, 25.86], [-8.89, -7.01, 49.23], [-7.79, -5.47, 47.55], [-8.89, -7.01, 45.87], [-7.8, -5.46, 42.55], [-8.89, -6.99, 40.86], [-7.8, -5.46, 39.18], [-8.89, -6.99, 35.93], [-7.8, -5.46, 34.25], [-8.89, -7.0, 32.56], [-7.82, -5.47, 29.22], [-8.92, -7.01, 27.54], [-7.81, -5.46, 25.88], [-8.56, -3.78, 49.23], [-7.46, -2.25, 47.55], [-8.56, -3.78, 45.87], [-7.47, -2.23, 42.55], [-8.56, -3.76, 40.86], [-7.47, -2.23, 39.18], [-8.56, -3.77, 35.93], [-7.47, -2.24, 34.25], [-8.56, -3.77, 32.56], [-7.48, -2.24, 29.24], [-8.59, -3.76, 27.55], [-7.49, -2.24, 25.86], [-8.23, -0.55, 49.23], [-7.13, 0.98, 47.55], [-8.23, -0.55, 45.87], [-7.14, 1.0, 42.55], [-8.24, -0.53, 40.86], [-7.14, 1.0, 39.18], [-8.24, -0.54, 35.93], [-7.14, 0.99, 34.25], [-8.24, -0.54, 32.56], [-7.16, 0.98, 29.24], [-8.26, -0.55, 27.56], [-7.16, 0.99, 25.88], [-7.9, 2.68, 49.23], [-6.8, 4.21, 47.55], [-7.9, 2.68, 45.87], [-6.81, 4.22, 42.55], [-7.91, 2.69, 40.86], [-6.81, 4.22, 39.18], [-7.91, 2.69, 35.93], [-6.81, 4.22, 34.25], [-7.91, 2.69, 32.56], [-6.82, 4.21, 29.24], [-7.93, 2.69, 27.56], [-6.84, 4.21, 25.87], [-11.52, -5.16, 49.23], [-10.43, -3.63, 47.55], [-11.52, -5.16, 45.87], [-10.43, -3.62, 42.55], [-11.53, -5.15, 40.86], [-10.43, -3.61, 39.18], [-11.53, -5.15, 35.93], [-10.43, -3.62, 34.25], [-11.53, -5.15, 32.56], [-10.45, -3.62, 29.24], [-11.55, -5.15, 27.57], [-10.47, -3.62, 25.88], [-3.29, -7.47, 49.23], [-2.19, -5.94, 47.55], [-3.29, -7.47, 45.87], [-2.2, -5.92, 42.55], [-3.3, -7.45, 40.86], [-2.2, -5.92, 39.18], [-3.3, -7.46, 35.93], [-2.2, -5.93, 34.25], [-3.3, -7.46, 32.56], [-2.22, -5.93, 29.25], [-3.32, -7.46, 27.57], [-2.22, -5.92, 25.88], [-2.96, -4.24, 49.23], [-1.86, -2.71, 47.55], [-2.96, -4.24, 45.87], [-1.87, -2.69, 42.55], [-2.97, -4.22, 40.86], [-1.87, -2.69, 39.18], [-2.97, -4.23, 35.93], [-1.87, -2.7, 34.25], [-2.97, -4.23, 32.56], [-1.88, -2.7, 29.26], [-2.98, -4.23, 27.57], [-1.89, -2.7, 25.89]], "relaxed_positions_A": [[-3.95, -3.23, 6.77], [-5.93, -1.69, 7.16], [-7.9, -4.4, 7.12], [-7.9, -5.58, 7.5], [-5.93, -1.78, 9.73], [-7.9, -0.14, 10.16], [-5.93, -2.91, 10.2], [-5.93, -4.04, 10.68], [-3.95, -0.35, 12.8], [-5.93, -4.23, 13.31], [-7.9, -1.47, 13.31], [-7.9, -2.59, 13.81], [-5.93, -4.47, 15.92], [-7.9, -2.82, 16.42], [-5.93, -0.06, 16.42], [-5.93, -1.18, 16.93], [-3.96, -3.04, 19.04], [-5.93, -1.4, 19.55], [-7.9, -4.18, 19.47], [-7.9, -5.32, 19.91], [-5.92, -1.44, 22.2], [-7.9, -5.37, 22.47], [-5.94, -2.64, 22.53], [-5.96, -3.82, 22.83], [-3.95, 2.3, 6.77], [-5.93, 3.84, 7.16], [-7.9, 1.14, 7.12], [-7.9, -0.04, 7.5], [-5.93, 3.76, 9.73], [-7.9, 5.4, 10.16], [-5.93, 2.62, 10.2], [-5.93, 1.5, 10.68], [-7.9, -5.88, 12.8], [-5.93, 1.3, 13.31], [-7.9, 4.07, 13.31], [-7.9, 2.94, 13.81], [-5.93, 1.07, 15.92], [-7.9, 2.71, 16.42], [-9.88, -5.59, 16.42], [-9.88, -6.71, 16.93], [-3.96, 2.49, 19.03], [-5.93, 4.12, 19.53], [-7.91, 1.36, 19.51], [-7.9, 0.23, 19.99], [-5.92, 4.06, 22.18], [-7.9, 0.16, 22.56], [-5.92, 2.88, 22.54], [-5.93, 1.72, 22.89], [-7.9, 2.3, 6.77], [-1.97, -1.69, 7.16], [-3.95, -4.4, 7.12], [-3.95, -5.58, 7.5], [-1.98, -1.78, 9.73], [-3.95, -0.14, 10.16], [-1.98, -2.91, 10.2], [-1.98, -4.04, 10.68], [-7.9, 5.19, 12.8], [-1.98, -4.23, 13.31], [-3.95, -1.47, 13.31], [-3.95, -2.59, 13.81], [-1.98, -4.47, 15.92], [-3.95, -2.82, 16.42], [-1.98, -0.06, 16.42], [-1.98, -1.18, 16.93], [-7.91, 2.49, 19.03], [-1.98, -1.41, 19.55], [-3.96, -4.18, 19.51], [-3.96, -5.31, 19.98], [-1.98, -1.46, 22.22], [-3.97, -5.37, 22.55], [-1.98, -2.66, 22.54], [-1.99, -3.84, 22.85], [-3.95, -8.76, 6.77], [-5.93, -7.22, 7.16], [-3.95, 1.14, 7.12], [-3.95, -0.04, 7.5], [-5.93, -7.31, 9.73], [-7.9, -5.67, 10.16], [-5.93, -8.44, 10.2], [-5.93, -9.57, 10.68], [-3.95, -5.88, 12.8], [-1.98, 1.3, 13.31], [-7.9, -7.0, 13.31], [-7.9, -8.12, 13.81], [-1.98, 1.07, 15.92], [-3.95, 2.71, 16.42], [-5.93, -5.59, 16.42], [-5.93, -6.71, 16.93], [-3.94, -8.58, 19.04], [-5.92, -6.96, 19.53], [-3.95, 1.36, 19.51], [-3.95, 0.22, 19.99], [-5.93, -6.99, 22.17], [-3.95, 0.18, 22.55], [-5.92, -8.17, 22.52], [-5.91, -9.34, 22.86], [-7.9, -3.23, 6.77], [-9.88, -1.69, 7.16], [-3.95, -9.93, 7.12], [-7.9, 5.49, 7.5], [-9.88, -1.78, 9.73], [-3.95, -5.67, 10.16], [-9.88, -2.91, 10.2], [-9.88, -4.04, 10.68], [-7.9, -0.35, 12.8], [-9.88, -4.23, 13.31], [-3.95, -7.0, 13.31], [-3.95, -8.12, 13.81], [-9.88, -4.47, 15.92], [-3.95, -8.36, 16.42], [-9.88, -0.06, 16.42], [-9.88, -1.18, 16.93], [-7.9, -3.02, 19.04], [-9.88, -1.4, 19.54], [-3.95, -9.72, 19.51], [-3.96, -10.85, 19.99], [-9.89, -1.44, 22.2], [-3.95, -10.92, 22.56], [-9.88, -2.65, 22.47], [-9.87, -3.84, 22.73], [-2.65, -1.01, 49.16], [-1.55, 0.52, 47.48], [-2.65, -1.01, 45.8], [-1.56, 0.54, 42.48], [-2.65, -0.99, 40.79], [-1.56, 0.54, 39.11], [-2.66, -1.0, 35.86], [-1.56, 0.53, 34.18], [-2.65, -1.0, 32.49], [-1.55, 0.52, 29.24], [-2.65, -1.01, 27.56], [-1.55, 0.51, 25.87], [-6.27, -8.85, 49.16], [-5.18, -7.32, 47.48], [-6.27, -8.85, 45.8], [-5.18, -7.3, 42.48], [-6.28, -8.83, 40.79], [-5.18, -7.3, 39.11], [-6.28, -8.84, 35.86], [-5.18, -7.31, 34.18], [-6.28, -8.84, 32.49], [-5.18, -7.32, 29.23], [-6.27, -8.85, 27.54], [-5.17, -7.33, 25.85], [-5.94, -5.62, 49.16], [-4.85, -4.09, 47.48], [-5.94, -5.62, 45.8], [-4.85, -4.07, 42.48], [-5.95, -5.6, 40.79], [-4.85, -4.07, 39.11], [-5.95, -5.61, 35.86], [-4.85, -4.08, 34.18], [-5.95, -5.61, 32.49], [-4.85, -4.09, 29.23], [-5.94, -5.62, 27.54], [-4.83, -4.1, 25.86], [-5.61, -2.39, 49.16], [-4.52, -0.86, 47.48], [-5.61, -2.39, 45.8], [-4.52, -0.85, 42.48], [-5.62, -2.38, 40.79], [-4.52, -0.85, 39.11], [-5.62, -2.38, 35.86], [-4.52, -0.85, 34.18], [-5.62, -2.38, 32.49], [-4.53, -0.86, 29.22], [-5.62, -2.4, 27.53], [-4.51, -0.87, 25.86], [-5.28, 0.84, 49.16], [-4.19, 2.37, 47.48], [-5.28, 0.84, 45.8], [-4.19, 2.38, 42.48], [-5.29, 0.85, 40.79], [-4.19, 2.38, 39.11], [-5.29, 0.85, 35.86], [-4.19, 2.38, 34.18], [-5.29, 0.84, 32.49], [-4.19, 2.36, 29.22], [-5.28, 0.84, 27.53], [-4.18, 2.36, 25.84], [-8.9, -7.0, 49.16], [-7.81, -5.47, 47.48], [-8.91, -7.0, 45.8], [-7.81, -5.46, 42.48], [-8.91, -6.99, 40.79], [-7.82, -5.46, 39.11], [-8.91, -6.99, 35.86], [-7.82, -5.46, 34.18], [-8.91, -6.99, 32.49], [-7.81, -5.48, 29.21], [-8.91, -7.01, 27.53], [-7.81, -5.47, 25.86], [-8.57, -3.78, 49.16], [-7.48, -2.24, 47.48], [-8.58, -3.78, 45.8], [-7.49, -2.23, 42.48], [-8.58, -3.76, 40.79], [-7.49, -2.23, 39.11], [-8.58, -3.77, 35.86], [-7.49, -2.23, 34.18], [-8.58, -3.77, 32.49], [-7.48, -2.25, 29.22], [-8.59, -3.77, 27.53], [-7.49, -2.25, 25.84], [-8.25, -0.55, 49.16], [-7.15, 0.98, 47.48], [-8.25, -0.55, 45.8], [-7.16, 1.0, 42.48], [-8.25, -0.53, 40.79], [-7.16, 1.0, 39.11], [-8.25, -0.54, 35.86], [-7.16, 0.99, 34.18], [-8.25, -0.54, 32.49], [-7.15, 0.98, 29.23], [-8.25, -0.56, 27.55], [-7.16, 0.98, 25.86], [-7.92, 2.68, 49.16], [-6.82, 4.21, 47.48], [-7.92, 2.68, 45.8], [-6.83, 4.23, 42.48], [-7.92, 2.7, 40.79], [-6.83, 4.23, 39.11], [-7.92, 2.69, 35.86], [-6.83, 4.22, 34.18], [-7.92, 2.69, 32.49], [-6.82, 4.2, 29.23], [-7.93, 2.68, 27.55], [-6.83, 4.2, 25.85], [-11.54, -5.16, 49.16], [-10.44, -3.63, 47.48], [-11.54, -5.16, 45.8], [-10.45, -3.61, 42.48], [-11.55, -5.14, 40.79], [-10.45, -3.61, 39.11], [-11.55, -5.15, 35.86], [-10.45, -3.62, 34.18], [-11.55, -5.15, 32.49], [-10.44, -3.63, 29.24], [-11.54, -5.16, 27.55], [-10.46, -3.63, 25.86], [-3.3, -7.46, 49.16], [-2.21, -5.93, 47.48], [-3.31, -7.46, 45.8], [-2.22, -5.92, 42.48], [-3.31, -7.45, 40.79], [-2.22, -5.92, 39.11], [-3.31, -7.45, 35.86], [-2.22, -5.92, 34.18], [-3.31, -7.45, 32.49], [-2.21, -5.94, 29.24], [-3.32, -7.47, 27.55], [-2.22, -5.94, 25.86], [-2.98, -4.24, 49.16], [-1.88, -2.71, 47.48], [-2.98, -4.24, 45.8], [-1.89, -2.69, 42.48], [-2.98, -4.22, 40.79], [-1.89, -2.69, 39.11], [-2.98, -4.23, 35.86], [-1.89, -2.7, 34.18], [-2.98, -4.23, 32.49], [-1.88, -2.71, 29.25], [-2.97, -4.23, 27.55], [-1.89, -2.7, 25.86]], "largest_force_eV_per_A": 0.169}, "run_times": ["structure search with the learned potential PET-MAD and D3 (264 atoms): 619 s on 16 vCPUs (Intel Xeon).", "r²SCAN+rVV10 potentials and edges of a bulk crystal in our DFT code, 2 runs (4 to 6 atoms): 6 to 8 s each on 16 vCPUs (AMD EPYC).", "HSE06 band edges of a bulk crystal in our DFT code, 2 runs (4 to 6 atoms): 6 to 15 s each on 16 vCPUs (AMD EPYC).", "r²SCAN+rVV10 relaxation of a slab in our DFT code, 3 runs (120 to 264 atoms): 205 to 2,369 s each on 16 vCPUs (Intel Xeon).", "r²SCAN+rVV10 single point of a slab in our DFT code, 3 runs (120 to 264 atoms): 66 to 467 s each on 16 vCPUs (Intel Xeon)."]}